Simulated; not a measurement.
{"formula": "KLaZrO4", "space_group": "P-42_1m", "property": "band gap", "method": {"name": "HSE06, without phonons or spin–orbit coupling, but for the values that name the coupling", "program": "dft", "known_error": "In our tests on crystals other than halides to which it gave 4 to 6 eV, HSE06 missed 14 measured band gaps by 0.4 eV on average, nearly always too narrow, and 28 edges of absorption by as much, either way."}, "notes": ["HSE06's band edges were sought on its k-mesh, at points where the ground state's bands lie at or near their edges, and where its own levels pointed to a narrower gap. So a place that symmetry doesn't fix is usually taken from those bands, and is only rough.", "Coordinates of k are in the reciprocal axes of the conventional cell."], "values": {"band_gap_eV": 5.23, "gap_type": "indirect", "valence_top_at": "near k = (0.14, 0.14, 0.11)", "conduction_bottom_at": "Z", "least_direct_gap_eV": 5.26, "least_direct_gap_at": "Γ", "band_gap_with_spin_orbit_eV": 5.22}, "structure": {"cell": {"a": 5.732, "c": 13.688}, "sites": [["K", "4e", 0.2388, 0.7388, 0.0858], ["La", "4e", 0.2305, 0.7305, 0.3994], ["Zr", "4e", 0.2443, 0.7443, 0.7522], ["O", "2c", 0, 0.5, 0.264], ["O", "2c", 0, 0.5, 0.6992], ["O", "4d", 0, 0, 0.2858], ["O", "4e", 0.2279, 0.7279, 0.8908], ["O", "4e", 0.3021, 0.8021, 0.5632]], "relaxed_in": "r²SCAN", "starting_structure": "a guess, made by putting other elements into another crystal's structure, and relaxing or resizing it with learned potentials"}, "ground_state": {"method": "r²SCAN", "program": "dft", "energy_above_hull_meV_per_atom": 3, "band_gap_eV": 4.19, "magnetic_order": "none"}, "notes_on_the_results": {"notes": ["At their nearest, the two edges' k-points lie 0.28 Å⁻¹ apart.", "The gap with spin–orbit coupling is HSE06's, less the 0.01 eV that the coupling takes from the gap in r²SCAN on this structure."]}, "run_times": {"this_property": ["HSE06 single point with band energies (28 atoms, 16 k-points, bands at 4 k-points): 55 s on 16 vCPUs (Intel Xeon).", "r²SCAN+SOC single point with band energies (28 atoms, 32 k-points, with a search for the band edges over many further k-points): 3.0 min on 16 vCPUs (Intel Xeon).", "Together these used 63 vCPU-minutes.", "Of these, the runs added for a study of the band edges with spin–orbit coupling (methods run: r²SCAN+SOC) used 49 vCPU-minutes.", "A calculation may also rest on runs that weren't added for it."]}}